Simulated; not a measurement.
{"material": "Fd-3m Si(100) on Fddd RuAl₂(001)", "family": "junctions of semiconductors and insulators", "design": {"substrate": "RuAl2", "film": "Si", "fit": 1}, "method": "One abrupt interface between two stoichiometric slabs in vacuum, at 0 K, with the film strained to the substrate. Indices are on the axes of each space group's standard setting. Each crystal was relaxed beforehand in r²SCAN+rVV10 in VASP. The learned potential PET-MAD ranked its faces and endings, and with D3 chose the arrangement, and but for magnetic metals and some other magnets set the film's thinning and inner displacements and each slab's far face, which DFT holds as they are. r²SCAN+rVV10 in our DFT code (PAW, 480 eV, dipole correction) relaxed up to 6 Å on each side of the interface, and the same atoms of each slab alone, for up to three pairs of endings. The values are those of the pair with the highest work of separation less the cost of its two cuts, which is the potential's less what the bare slabs gain in DFT. Band edges are those of the unstrained bulk crystals in HSE06, plus any spin–orbit shift from r²SCAN in VASP, lined up by the atoms' potentials in each slab's middle, and followed to the interface along any field there.", "check_against_measurements": {"summary": "The valence offsets were compared with published measurements on 103 pairs, whatever face was measured, and the conduction offsets on 40, many of them derived from measured gaps. They were 0.91 and 0.93 eV off (root mean square). Half of the valence offsets were within 0.38 eV, but 19 missed by over 1 eV, and the worst by 3.9 eV. Sorted afterwards, those with a face that is said to be made neutral by a partly filled plane, or with a warning of a field, did no better than predicting no change, and those with a gap of over 6 eV were about 1.2 eV off. The work and the dipole are unchecked. About a fifth of the library was added after this comparison: most of its magnets, ordered alloys and semimetals, every crystal of over 24 atoms, and those with Pr, Nd or a noble gas.", "properties": {"valence offset": {"bar": "missed, with a mean error in a change of 0.92 eV, against a bar of 0.35 and 1.76 for predicting no change", "least_change_taken_as_resolved": "0.95 eV"}, "conduction offset": {"bar": "missed, with a mean error in a change of 0.70 eV, against a bar of 0.35 and 1.42 for predicting no change", "least_change_taken_as_resolved": "0.95 eV"}}}, "known_limit": "Our DFT code often warns that a k-mesh, which is shifted off Γ, lacks the crystal's symmetry. For 107 bulk crystals with that warning, the HSE06 gaps were within 0.1 eV of VASP's. Its effect on the slabs is untested.", "warnings": ["Nothing tests how far the two crystals would react in time, or whether this interface could be grown. Other faces, endings or oxygen contents can give very different values."], "caution": "Some of these results are doubtful; see the notes after them.", "substrate": {"formula": "RuAl2", "space_group": "Fddd", "lattice_lengths_A": [4.699, 7.963, 8.772], "face": "(001)", "cells_in_the_ending": 1, "outer_planes_before_relaxing": "RuAl₂, RuAl₂ at 2.2 Å", "on_the_relaxed_bare_face": "each element's outermost atom lies at a depth of 0.0 Å for Al and 0.1 Å for Ru", "hse06_gap_eV": 0.59, "r2scan_rvv10_gap_without_spin_orbit_coupling_eV": 0.18, "spin_orbit_coupling_included": true, "bare_ionisation_energy_eV": 4.4, "bare_electron_affinity_eV": 3.8}, "film": {"formula": "Si", "space_group": "Fd-3m", "lattice_lengths_A": [5.431, 5.431, 5.431], "face": "(100)", "cells_in_the_ending": 1, "outer_planes_before_relaxing": "Si, Si at 1.4 Å, Si at 2.7 Å", "note": "The lattice lengths are the unstrained crystal's, and the bare levels the strained film's.", "hse06_gap_eV": 1.12, "r2scan_rvv10_gap_without_spin_orbit_coupling_eV": 0.72, "spin_orbit_coupling_included": false, "bare_ionisation_energy_eV": 5.19, "bare_electron_affinity_eV": 4.07}, "fit": "6 cells of Si(100) on 5 of RuAl₂(001), with [01-1] along [010], in 93.5 Å² and 279 atoms; the film is strained by +3.7% and +2.0% in the plane and −2.4% along its normal", "values": {"valence_offset_eV": -0.74, "conduction_offset_eV": -0.21, "work_of_separation_J_per_m2": 2.78, "shortest_distance_across_A": 2.27, "interface_dipole_eV": 0.05, "alignment": "staggered (type II), with the lower conduction edge in Si and the higher valence edge in RuAl₂"}, "standard_errors": {"valence_offset_eV": 0.2, "conduction_offset_eV": 0.2, "interface_dipole_eV": 0.2}, "definitions": {"valence_offset_eV": "The film's valence edge less the substrate's.", "conduction_offset_eV": "The film's conduction edge less the substrate's.", "work_of_separation_J_per_m2": "The energy to part the interface into two relaxed slabs, with the film still strained.", "shortest_distance_across_A": "The shortest distance between an atom of the substrate and one of the film.", "interface_dipole_eV": "How far joining raises the film's levels against the substrate's, from where a common vacuum level puts them.", "standard_errors": "Rough allowances for tied endings, a field in a slab, charge in r²SCAN's bands or a semimetal's gap on the k-mesh. They aren't statistical, and leave out the method's own error."}, "search": ["the learned potential PET-MAD, with D3's dispersion, relaxed 32 placings, and has a work of separation of 2.71 J/m² for this one", "RuAl₂ ends, before relaxing and in one cell of its face, in RuAl₂, RuAl₂ at 2.2 Å", "Si ends, before relaxing and in one cell of its face, in Si, Si at 1.4 Å, Si at 2.7 Å", "the far face of Si, away from the interface, is capped with hydrogen, which the count of atoms includes"], "other_endings": [], "bonding": "shortest distance across 2.27 Å (Si–Ru, the film's atom first); contacts within 1.17 times their covalent radii and 0.7 Å of both atoms' shortest: Si–Ru 6.4 per nm² at 2.27–2.49 Å", "structure": {"cell_A": [[6.857, 4.047, 0.0], [-9.4, 8.094, 0.0], [0.0, 0.0, 60.48]], "symbols": "Ru Al Al Ru Al Al Ru Al Al Ru Al Al Ru Al Al Ru Al Al Ru Al Al Ru Al Al Ru Al Al Ru Al Al Ru Al Al Ru Al Al Ru Al Al Ru Al Al Ru Al Al Ru Al Al Ru Al Al Ru Al Al Ru Al Al Ru Al Al Ru Al Al Ru Al Al Ru Al Al Ru Al Al Ru Al Al Ru Al Al Ru Al Al Ru Al Al Ru Al Al Ru Al Al Ru Al Al Ru Al Al Ru Al Al Ru Al Al Ru Al Al Ru Al Al Ru Al Al Ru Al Al Ru Al Al Ru Al Al Ru Al Al Ru Al Al Ru Al Al Ru Al Al Ru Al Al Ru Al Al Ru Al Al Ru Al Al Ru Al Al Ru Al Al Ru Al Al Ru Al Al Ru Al Al Ru Al Al Ru Al Al Si Si Si Si Si Si Si Si Si Si Si Si Si Si Si Si Si H H Si Si Si Si Si Si Si Si Si Si Si Si Si Si Si Si Si H H Si Si Si Si Si Si Si Si Si Si Si Si Si Si Si Si Si H H Si Si Si Si Si Si Si Si Si Si Si Si Si Si Si Si Si H H Si Si Si Si Si Si Si Si Si Si Si Si Si Si Si Si Si H H Si Si Si Si Si Si Si Si Si Si Si Si Si Si Si Si Si H H", "substrate_atoms": 165, "positions_from_the_learned_potential_A": [[-3.66, 10.11, 7.37], [-1.29, 8.75, 7.17], [-8.27, 7.43, 7.17], [-4.78, 8.09, 9.51], [-2.52, 9.42, 9.44], [-7.05, 6.77, 9.43], [-2.47, 8.09, 11.67], [-2.49, 10.8, 11.64], [-0.21, 9.43, 11.64], [-1.35, 10.12, 13.83], [-5.95, 7.4, 13.83], [-3.61, 8.79, 13.83], [-3.66, 10.12, 16.02], [-1.29, 8.79, 16.02], [-8.26, 7.4, 16.02], [-4.78, 8.09, 18.22], [-2.52, 9.43, 18.22], [-7.03, 6.76, 18.22], [-2.47, 8.09, 20.41], [-2.49, 10.81, 20.41], [-0.21, 9.43, 20.41], [-1.35, 10.12, 22.6], [-5.95, 7.4, 22.6], [-3.61, 8.79, 22.6], [-3.66, 10.12, 24.77], [-1.29, 8.79, 24.79], [-8.27, 7.4, 24.79], [-4.78, 8.1, 26.94], [-2.53, 9.46, 26.97], [-7.02, 6.74, 26.96], [-2.48, 8.09, 29.09], [-2.46, 10.8, 29.27], [-0.2, 9.43, 29.22], [-1.27, 6.07, 7.37], [1.1, 4.7, 7.17], [0.98, 7.43, 7.17], [-2.39, 4.04, 9.51], [-0.13, 5.37, 9.44], [2.2, 6.77, 9.43], [-0.08, 4.04, 11.67], [-0.1, 6.76, 11.64], [2.18, 5.38, 11.64], [1.04, 6.07, 13.83], [-3.56, 3.36, 13.83], [-1.22, 4.74, 13.83], [-1.27, 6.07, 16.02], [1.09, 4.74, 16.02], [0.99, 7.4, 16.02], [-2.39, 4.05, 18.22], [-0.13, 5.38, 18.22], [2.21, 6.76, 18.22], [-0.08, 4.05, 20.41], [-0.1, 6.76, 20.41], [2.18, 5.38, 20.41], [1.04, 6.07, 22.6], [-3.56, 3.36, 22.6], [-1.22, 4.74, 22.6], [-1.27, 6.07, 24.77], [1.1, 4.74, 24.79], [0.98, 7.4, 24.79], [-2.39, 4.04, 26.94], [-0.14, 5.41, 26.96], [2.22, 6.73, 26.97], [-0.08, 4.02, 29.06], [-0.11, 6.77, 29.22], [2.15, 5.39, 29.28], [-5.89, 6.07, 7.37], [-3.53, 4.7, 7.17], [-3.65, 7.43, 7.17], [-0.16, 8.09, 9.51], [-4.75, 5.37, 9.44], [-2.42, 6.77, 9.43], [2.16, 8.09, 11.67], [-4.72, 6.76, 11.64], [-2.45, 5.38, 11.64], [-3.58, 6.07, 13.83], [-1.33, 7.4, 13.83], [1.02, 8.79, 13.83], [-5.89, 6.07, 16.02], [-3.53, 4.74, 16.02], [-3.64, 7.4, 16.02], [-0.15, 8.09, 18.22], [-4.75, 5.38, 18.22], [-2.41, 6.76, 18.22], [-4.7, 4.05, 20.41], [-4.72, 6.76, 20.41], [-2.44, 5.38, 20.41], [-3.58, 6.07, 22.6], [-1.33, 7.4, 22.6], [1.02, 8.79, 22.6], [-5.89, 6.07, 24.77], [-3.53, 4.74, 24.79], [-3.64, 7.4, 24.79], [-0.15, 8.1, 26.95], [-4.75, 5.4, 26.98], [-2.41, 6.75, 26.98], [-4.69, 4.06, 29.09], [-4.76, 6.81, 29.24], [-2.41, 5.34, 29.24], [1.12, 2.02, 7.37], [-5.91, 8.75, 7.17], [3.36, 3.39, 7.17], [-2.54, 12.14, 9.51], [-7.14, 9.42, 9.44], [4.59, 2.72, 9.43], [-7.09, 8.09, 11.67], [2.29, 2.71, 11.64], [-4.83, 9.43, 11.64], [3.43, 2.02, 13.83], [5.69, 3.36, 13.83], [1.17, 0.69, 13.83], [1.12, 2.02, 16.02], [-5.92, 8.79, 16.02], [3.37, 3.36, 16.02], [0.0, 0.0, 18.22], [2.26, 1.33, 18.22], [4.6, 2.72, 18.22], [-7.09, 8.09, 20.41], [2.29, 2.72, 20.41], [-4.83, 9.43, 20.41], [3.43, 2.02, 22.6], [5.69, 3.36, 22.6], [1.17, 0.69, 22.6], [1.12, 2.03, 24.77], [-5.91, 8.79, 24.78], [3.38, 3.35, 24.8], [6.84, 4.04, 26.96], [2.25, 1.34, 26.96], [-4.81, 10.79, 27.01], [-7.09, 8.14, 29.06], [2.27, 2.73, 29.17], [-4.79, 9.37, 29.31], [3.35, 6.07, 7.37], [5.72, 4.7, 7.17], [-1.26, 3.39, 7.17], [2.23, 4.04, 9.51], [4.49, 5.37, 9.44], [-0.04, 2.72, 9.43], [4.54, 4.04, 11.67], [-2.33, 2.71, 11.64], [-0.06, 1.33, 11.64], [-1.19, 2.02, 13.83], [1.06, 3.36, 13.83], [3.41, 4.74, 13.83], [3.35, 6.07, 16.02], [5.72, 4.74, 16.02], [-1.25, 3.36, 16.02], [2.23, 4.05, 18.22], [4.49, 5.38, 18.22], [-0.02, 2.72, 18.22], [4.55, 4.05, 20.41], [-2.33, 2.72, 20.41], [-0.05, 1.33, 20.41], [-1.19, 2.02, 22.6], [1.06, 3.36, 22.6], [3.41, 4.74, 22.6], [3.35, 6.07, 24.77], [5.71, 4.74, 24.8], [-1.25, 3.36, 24.78], [2.26, 4.06, 26.96], [4.5, 5.41, 27.01], [-0.02, 2.71, 26.96], [4.54, 4.05, 29.19], [-2.38, 2.78, 29.3], [-0.04, 1.33, 29.17], [-3.86, 10.47, 52.39], [-2.86, 8.78, 51.08], [-4.57, 7.77, 49.77], [-5.57, 9.45, 48.43], [-3.85, 10.46, 47.12], [-2.86, 8.78, 45.78], [-4.57, 7.77, 44.47], [-5.57, 9.45, 43.14], [-3.85, 10.46, 41.82], [-2.86, 8.78, 40.48], [-4.57, 7.77, 39.17], [-5.57, 9.45, 37.84], [-3.85, 10.46, 36.52], [-2.86, 8.79, 35.15], [-4.59, 7.8, 33.8], [-5.64, 9.56, 32.53], [-4.22, 11.11, 31.34], [-2.87, 11.05, 53.31], [-4.85, 9.88, 53.31], [-7.28, 8.44, 52.39], [-6.29, 6.76, 51.08], [-1.14, 9.79, 49.77], [-2.14, 11.48, 48.43], [-7.28, 8.44, 47.12], [-6.29, 6.75, 45.78], [-1.14, 9.79, 44.47], [-2.14, 11.48, 43.14], [-7.28, 8.44, 41.82], [-6.29, 6.75, 40.48], [-1.14, 9.79, 39.17], [-2.14, 11.48, 37.84], [-7.28, 8.44, 36.52], [-6.29, 6.77, 35.15], [-1.17, 9.83, 33.8], [-2.19, 11.59, 32.54], [-7.59, 8.97, 31.26], [-6.29, 9.03, 53.31], [-8.27, 7.86, 53.31], [3.55, 5.75, 52.39], [4.55, 4.06, 51.08], [2.84, 3.05, 49.77], [1.84, 4.73, 48.43], [3.56, 5.74, 47.12], [4.55, 4.06, 45.78], [2.84, 3.04, 44.47], [1.84, 4.73, 43.14], [3.56, 5.74, 41.82], [4.55, 4.06, 40.48], [2.84, 3.04, 39.17], [1.84, 4.73, 37.84], [3.56, 5.74, 36.52], [4.55, 4.06, 35.26], [2.85, 3.05, 34.0], [1.89, 4.62, 32.54], [3.93, 5.1, 31.34], [-2.31, 2.28, 53.31], [2.56, 5.16, 53.31], [0.13, 3.72, 52.39], [1.12, 2.04, 51.08], [-0.59, 1.02, 49.77], [-1.59, 2.71, 48.43], [0.13, 3.72, 47.12], [1.12, 2.03, 45.78], [-0.59, 1.02, 44.47], [-1.59, 2.71, 43.14], [0.13, 3.72, 41.82], [1.12, 2.03, 40.48], [-0.59, 1.02, 39.17], [-1.59, 2.71, 37.84], [0.13, 3.72, 36.52], [1.12, 2.03, 35.25], [-0.6, 1.02, 34.0], [-1.51, 2.61, 32.53], [0.44, 3.2, 31.25], [1.11, 4.31, 53.31], [-0.86, 3.14, 53.31], [-5.29, 5.07, 52.39], [2.56, 7.43, 51.08], [0.85, 6.42, 49.77], [-0.15, 8.1, 48.43], [-5.29, 5.07, 47.12], [2.56, 7.43, 45.78], [0.85, 6.42, 44.47], [-0.15, 8.1, 43.14], [-5.29, 5.07, 41.82], [2.56, 7.43, 40.48], [0.85, 6.42, 39.17], [-0.15, 8.1, 37.84], [-5.29, 5.07, 36.52], [2.57, 7.42, 35.15], [0.87, 6.39, 33.8], [-0.15, 8.11, 32.5], [-5.15, 4.83, 31.19], [-4.3, 5.66, 53.31], [0.57, 8.53, 53.31], [-1.86, 7.09, 52.39], [-0.87, 5.41, 51.08], [-2.58, 4.39, 49.77], [-3.58, 6.08, 48.43], [-1.86, 7.09, 47.12], [-0.87, 5.41, 45.78], [-2.58, 4.39, 44.47], [-3.58, 6.08, 43.14], [-1.86, 7.09, 41.82], [-0.87, 5.41, 40.48], [-2.58, 4.39, 39.17], [-3.58, 6.08, 37.84], [-1.86, 7.09, 36.52], [-0.86, 5.39, 35.15], [-2.56, 4.36, 33.8], [-3.58, 6.08, 32.5], [-2.01, 7.34, 31.2], [-0.88, 7.68, 53.31], [-2.86, 6.51, 53.31]], "relaxed_positions_A": [[-3.66, 10.11, 7.37], [-1.29, 8.75, 7.17], [-8.27, 7.43, 7.17], [-4.78, 8.09, 9.51], [-2.52, 9.42, 9.44], [-7.05, 6.77, 9.43], [-2.47, 8.09, 11.67], [-2.49, 10.8, 11.64], [-0.21, 9.43, 11.64], [-1.35, 10.12, 13.83], [-5.95, 7.4, 13.83], [-3.61, 8.79, 13.83], [-3.66, 10.12, 16.02], [-1.29, 8.79, 16.02], [-8.26, 7.4, 16.02], [-4.78, 8.09, 18.22], [-2.52, 9.43, 18.22], [-7.03, 6.76, 18.22], [-2.47, 8.09, 20.41], [-2.49, 10.81, 20.41], [-0.21, 9.43, 20.41], [-1.35, 10.12, 22.6], [-5.95, 7.4, 22.6], [-3.61, 8.79, 22.6], [-3.67, 10.12, 24.79], [-1.29, 8.79, 24.8], [-8.27, 7.4, 24.8], [-4.78, 8.1, 26.99], [-2.53, 9.45, 26.98], [-7.03, 6.74, 26.98], [-2.46, 8.09, 29.15], [-2.48, 10.82, 29.26], [-0.21, 9.43, 29.24], [-1.27, 6.07, 7.37], [1.1, 4.7, 7.17], [0.98, 7.43, 7.17], [-2.39, 4.04, 9.51], [-0.13, 5.37, 9.44], [2.2, 6.77, 9.43], [-0.08, 4.04, 11.67], [-0.1, 6.76, 11.64], [2.18, 5.38, 11.64], [1.04, 6.07, 13.83], [-3.56, 3.36, 13.83], [-1.22, 4.74, 13.83], [-1.27, 6.07, 16.02], [1.09, 4.74, 16.02], [0.99, 7.4, 16.02], [-2.39, 4.05, 18.22], [-0.13, 5.38, 18.22], [2.21, 6.76, 18.22], [-0.08, 4.05, 20.41], [-0.1, 6.76, 20.41], [2.18, 5.38, 20.41], [1.04, 6.07, 22.6], [-3.56, 3.36, 22.6], [-1.22, 4.74, 22.6], [-1.27, 6.07, 24.79], [1.1, 4.74, 24.8], [0.98, 7.4, 24.8], [-2.39, 4.05, 26.99], [-0.13, 5.41, 26.98], [2.22, 6.74, 26.98], [-0.06, 4.01, 29.12], [-0.09, 6.76, 29.24], [2.17, 5.38, 29.26], [-5.89, 6.07, 7.37], [-3.53, 4.7, 7.17], [-3.65, 7.43, 7.17], [-0.16, 8.09, 9.51], [-4.75, 5.37, 9.44], [-2.42, 6.77, 9.43], [2.16, 8.09, 11.67], [-4.72, 6.76, 11.64], [-2.45, 5.38, 11.64], [-3.58, 6.07, 13.83], [-1.33, 7.4, 13.83], [1.02, 8.79, 13.83], [-5.89, 6.07, 16.02], [-3.53, 4.74, 16.02], [-3.64, 7.4, 16.02], [-0.15, 8.09, 18.22], [-4.75, 5.38, 18.22], [-2.41, 6.76, 18.22], [-4.7, 4.05, 20.41], [-4.72, 6.76, 20.41], [-2.44, 5.38, 20.41], [-3.58, 6.07, 22.6], [-1.33, 7.4, 22.6], [1.02, 8.79, 22.6], [-5.89, 6.07, 24.79], [-3.53, 4.74, 24.8], [-3.64, 7.4, 24.8], [-0.15, 8.1, 26.99], [-4.75, 5.4, 27.0], [-2.42, 6.75, 27.0], [-4.7, 4.05, 29.15], [-4.76, 6.83, 29.26], [-2.4, 5.32, 29.26], [1.12, 2.02, 7.37], [-5.91, 8.75, 7.17], [3.36, 3.39, 7.17], [-2.54, 12.14, 9.51], [-7.14, 9.42, 9.44], [4.59, 2.72, 9.43], [-7.09, 8.09, 11.67], [2.29, 2.71, 11.64], [-4.83, 9.43, 11.64], [3.43, 2.02, 13.83], [5.69, 3.36, 13.83], [1.17, 0.69, 13.83], [1.12, 2.02, 16.02], [-5.92, 8.79, 16.02], [3.37, 3.36, 16.02], [0.0, 0.0, 18.22], [2.26, 1.33, 18.22], [4.6, 2.72, 18.22], [-7.09, 8.09, 20.41], [2.29, 2.72, 20.41], [-4.83, 9.43, 20.41], [3.43, 2.02, 22.6], [5.69, 3.36, 22.6], [1.17, 0.69, 22.6], [1.12, 2.02, 24.79], [-5.91, 8.78, 24.79], [3.38, 3.35, 24.8], [6.84, 4.03, 26.99], [2.25, 1.33, 26.98], [-4.81, 10.79, 27.02], [-7.1, 8.13, 29.12], [2.27, 2.73, 29.18], [-4.8, 9.38, 29.31], [3.35, 6.07, 7.37], [5.72, 4.7, 7.17], [-1.26, 3.39, 7.17], [2.23, 4.04, 9.51], [4.49, 5.37, 9.44], [-0.04, 2.72, 9.43], [4.54, 4.04, 11.67], [-2.33, 2.71, 11.64], [-0.06, 1.33, 11.64], [-1.19, 2.02, 13.83], [1.06, 3.36, 13.83], [3.41, 4.74, 13.83], [3.35, 6.07, 16.02], [5.72, 4.74, 16.02], [-1.25, 3.36, 16.02], [2.23, 4.05, 18.22], [4.49, 5.38, 18.22], [-0.02, 2.72, 18.22], [4.55, 4.05, 20.41], [-2.33, 2.72, 20.41], [-0.05, 1.33, 20.41], [-1.19, 2.02, 22.6], [1.06, 3.36, 22.6], [3.41, 4.74, 22.6], [3.36, 6.07, 24.79], [5.71, 4.74, 24.8], [-1.25, 3.36, 24.79], [2.26, 4.07, 26.99], [4.51, 5.4, 27.02], [-0.01, 2.72, 26.98], [4.55, 4.05, 29.23], [-2.36, 2.77, 29.31], [-0.03, 1.32, 29.18], [-3.86, 10.46, 52.49], [-2.86, 8.78, 51.18], [-4.57, 7.76, 49.87], [-5.57, 9.45, 48.53], [-3.86, 10.46, 47.22], [-2.86, 8.78, 45.88], [-4.57, 7.76, 44.57], [-5.57, 9.45, 43.23], [-3.86, 10.46, 41.92], [-2.86, 8.78, 40.58], [-4.57, 7.76, 39.27], [-5.57, 9.45, 37.93], [-3.86, 10.46, 36.62], [-2.86, 8.79, 35.24], [-4.59, 7.8, 33.89], [-5.64, 9.54, 32.61], [-4.24, 11.13, 31.43], [-2.87, 11.05, 53.41], [-4.85, 9.88, 53.41], [-7.29, 8.44, 52.49], [-6.29, 6.76, 51.18], [-1.15, 9.79, 49.87], [-2.14, 11.47, 48.53], [-7.28, 8.44, 47.22], [-6.29, 6.75, 45.88], [-1.15, 9.79, 44.57], [-2.14, 11.47, 43.23], [-7.28, 8.44, 41.92], [-6.29, 6.75, 40.58], [-1.15, 9.79, 39.27], [-2.14, 11.47, 37.93], [-7.28, 8.44, 36.62], [-6.29, 6.76, 35.24], [-1.16, 9.82, 33.89], [-2.18, 11.58, 32.61], [-7.6, 8.98, 31.32], [-6.3, 9.03, 53.41], [-8.28, 7.85, 53.41], [3.55, 5.74, 52.49], [4.55, 4.06, 51.18], [2.84, 3.04, 49.87], [1.84, 4.73, 48.53], [3.55, 5.74, 47.22], [4.55, 4.05, 45.88], [2.83, 3.04, 44.57], [1.84, 4.73, 43.23], [3.55, 5.74, 41.92], [4.55, 4.05, 40.58], [2.83, 3.04, 39.27], [1.84, 4.73, 37.93], [3.55, 5.74, 36.62], [4.55, 4.05, 35.34], [2.84, 3.05, 34.07], [1.87, 4.62, 32.61], [3.93, 5.07, 31.43], [-2.32, 2.28, 53.41], [2.56, 5.16, 53.41], [0.12, 3.72, 52.49], [1.12, 2.03, 51.18], [-0.59, 1.02, 49.87], [-1.59, 2.7, 48.53], [0.12, 3.72, 47.22], [1.12, 2.03, 45.88], [-0.59, 1.02, 44.57], [-1.59, 2.7, 43.23], [0.12, 3.72, 41.92], [1.12, 2.03, 40.58], [-0.59, 1.02, 39.27], [-1.59, 2.7, 37.93], [0.12, 3.72, 36.62], [1.12, 2.03, 35.33], [-0.6, 1.01, 34.07], [-1.51, 2.61, 32.61], [0.44, 3.17, 31.32], [1.11, 4.3, 53.41], [-0.87, 3.13, 53.41], [-5.3, 5.07, 52.49], [2.56, 7.43, 51.18], [0.84, 6.42, 49.87], [-0.15, 8.1, 48.53], [-5.29, 5.06, 47.22], [2.56, 7.43, 45.88], [0.84, 6.41, 44.57], [-0.15, 8.1, 43.23], [-5.29, 5.06, 41.92], [2.56, 7.43, 40.58], [0.84, 6.41, 39.27], [-0.15, 8.1, 37.93], [-5.29, 5.06, 36.62], [2.56, 7.41, 35.24], [0.86, 6.38, 33.89], [-0.15, 8.1, 32.58], [-5.12, 4.78, 31.26], [-4.31, 5.65, 53.41], [0.57, 8.53, 53.41], [-1.87, 7.09, 52.49], [-0.87, 5.41, 51.18], [-2.58, 4.39, 49.87], [-3.58, 6.08, 48.53], [-1.87, 7.09, 47.22], [-0.87, 5.4, 45.88], [-2.58, 4.39, 44.57], [-3.58, 6.08, 43.23], [-1.87, 7.09, 41.92], [-0.87, 5.4, 40.58], [-2.58, 4.39, 39.27], [-3.58, 6.08, 37.93], [-1.87, 7.09, 36.62], [-0.87, 5.39, 35.24], [-2.56, 4.35, 33.89], [-3.58, 6.08, 32.58], [-2.04, 7.37, 31.26], [-0.88, 7.68, 53.41], [-2.86, 6.51, 53.41]], "largest_force_eV_per_A": 0.027}, "notes_on_the_results": {"warnings": ["Alone, the slab of RuAl₂ carries a field, by which its bare levels were moved 0.12 eV.", "Alone, the slab of RuAl₂ has states deep in its gap, as a face that isn't fully reconstructed does. Its bare levels, the dipole and the work may therefore be far from a real surface's, and so may the line-up where the crystals hardly bond.", "Alone, the slab of Si has states deep in its gap, as a face that isn't fully reconstructed does. Its bare levels, the dipole and the work may therefore be far from a real surface's, and so may the line-up where the crystals hardly bond.", "In r²SCAN's narrower gaps the two crystals' bands overlap, so charge that passes between them may make the offsets too small."]}, "run_times": ["structure search with the learned potential PET-MAD and D3 (279 atoms): 759 s on 16 vCPUs (AMD EPYC).", "r²SCAN+rVV10 potentials and edges of a bulk crystal in our DFT code, 2 runs (2 to 6 atoms): 5 to 6 s each on 16 vCPUs (AMD EPYC, Intel Xeon).", "HSE06 band edges of a bulk crystal in our DFT code, 2 runs (2 to 6 atoms): 6 to 12 s each on 16 vCPUs (Intel Xeon).", "r²SCAN+rVV10 relaxation of a slab in our DFT code, 3 runs (114 to 279 atoms): 60 to 579 s each on 16 vCPUs (AMD EPYC).", "r²SCAN+rVV10 single point of a slab in our DFT code, 3 runs (114 to 279 atoms): 29 to 365 s each on 16 vCPUs (AMD EPYC)."]}